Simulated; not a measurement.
{"what": "One Ar atom of 25 eV hits bare TiN(100), after 11.2 exchanges per nm² of N for 2 O, along the normal, as an ion from a plasma would", "aimed_at": "point 1 of an evenly scattered sequence", "series": "Other records change one of the energy, the projectile, the angle, the aim and the surface.", "method": "Born–Oppenheimer dynamics on r²SCAN forces from plane-wave PAW DFT in VASP, at a cutoff of 400 eV, with the PAW files Ti_sv_GW, N_GW_new, O_GW_new and Ar_GW, one k-point off Γ, Gaussian smearing of 0.2 eV and no dipole correction. Our script moved the atoms by velocity Verlet, with a varying time step. The slab was relaxed in r²SCAN, to forces of 0.04 eV/Å, and starts at rest, with no thermal or zero-point motion. The Ar arrives as a neutral atom with 25 eV far from the surface, and stands for an ion that has been neutralised on its way in. The atoms at the slab's back are on weak springs, with friction and a mass of at least 16 daltons, so that they take up the shock as a deep solid would. Atoms over 4.8 Å to the side of the first contact have a weaker friction, which takes up what would have spread sideways, unless the projectile has touched them or they're off their sites. Spin-polarised states are tried as atoms come loose, but only for H and for those with two or more unpaired electrons when free, and not always for fast ones, which can be taken out from 1 Å beyond a bond's length. If a trial's state is lower, and the atom or group that gains the moment is loose, that gets the difference back as motion, having been pulled back by too high a state. Otherwise the difference is lost. Whatever comes clear of the slab is taken out of the cell, and its energy is corrected for the rest of its way by calculating it and the slab apart. The run ends 60 fs after the last atom had 1 eV or was on its way out, or at a limit of time or steps. It goes on for up to 510 fs after the hardest collision while a halogen, or a projectile heavier than He, is driven in and most of the energy is potential, since it may then rebound. If a bond has changed, an atom other than H is over 2 Å from its place, or the slab has gained or lost an atom, it's then relaxed with its back held, which is a sudden quench.", "surface": "The slab was cut from the bulk crystal, with 4 atomic layers. The lowest 2 are held at the bulk's places. The modified layer is the lowest of 25,589 structures that a search on learned potentials tried, of which r²SCAN+rVV10 in our DFT code relaxed and ranked the best. It needn't be the form that a plasma leaves. For this impact it was repeated sideways, to 2 times the area. The cell is Ti₆₄N₄₈O₃₂, over 143 Å², and 8.5 Å thick. Here only 32 atoms count as its back, and the rest are free.", "known_errors": "This is one trajectory, and no yield or mean. The first collision changes smoothly with the aim and the energy, but what leaves and what damage stays can change wholly with a shift of a few tenths of an Å, as a real surface's vibrations would bring. The surface is undamaged, where one under a plasma is soon disordered. The electrons stay in their ground state, so an ion's neutralisation energy and any heating of the electrons are left out. Along the part of its path that lies no more than 1 Å outside the slab, Lindhard and Scharff's formula puts the projectile's loss to them at 1.1 eV (5% of its energy), which is only a rough guide for so slow an atom. The usual cells' sizes and frictions were tested with the learned potential NEP89 and a ZBL repulsion, on 780 impacts of Ar at 25 to 75 eV on 13 surfaces, against cells of about 800 to 1,500 atoms, which for the amorphous ones were wider but no deeper. The projectile's fate was the same in 97%, and the energy that it kept differed by a mean 0.4% of the impact's. Where either cell lost an atom off its top, both lost as many in about 70%. The counts of broken bonds differed by 28% of their mean. This sort of impact hasn't been checked against measurements.", "depths": "Depths count down from the host's top, which is the highest atom of its own elements in the slab at rest, outside any loose molecule, and are negative above that. Bonds are judged by distance.", "first_atoms_near_the_line_of_flight_in_r²SCAN": [{"atom": "O", "depth_Å": -0.4, "off_the_line_by_Å": 1.72, "bonded_to": "2 Ti", "its_shortest_bond_Å": 1.8, "Bader_charge_e": -1.12}, {"atom": "O", "depth_Å": -0.22, "off_the_line_by_Å": 1.61, "bonded_to": "3 Ti", "its_shortest_bond_Å": 1.91, "Bader_charge_e": -1.26}, {"atom": "Ti", "depth_Å": 0.66, "off_the_line_by_Å": 0.5, "bonded_to": "4 O", "its_shortest_bond_Å": 1.8, "Bader_charge_e": 2.19}, {"atom": "O", "depth_Å": 1.75, "off_the_line_by_Å": 1.02, "bonded_to": "3 Ti", "its_shortest_bond_Å": 1.84, "Bader_charge_e": -1.21}], "outcome_in_r²SCAN": "The Ar is reflected, and keeps 2.71 eV (10.8% of its energy). Nothing else leaves within 325 fs. No bond is left broken or new.", "the_trajectory_in_r²SCAN": {"fs": 325, "steps": 134, "the_projectile's_greatest_depth_Å": -0.54, "its_closest_approaches_Å": {"O": 1.97, "Ti": 1.63}, "what_came_clear": [{"what": "Ar", "through": "the top", "clear_after_fs": 157, "kinetic_energy_far_away_eV": 2.71, "degrees_from_the_normal": 14, "turned_by_degrees": 166, "cost_of_the_rest_of_its_way_when_taken_out_eV": 0.03}], "greatest_kinetic_energy_of_one_of_the_slab's_atoms_eV": {"Ti": {"in_the_trajectory": 8.46, "from_a_head-on_collision_of_two_free_atoms": 24.8}, "N": {"in_the_trajectory": 0.56, "from_a_head-on_collision_of_two_free_atoms": 19.22}, "O": {"in_the_trajectory": 2.43, "from_a_head-on_collision_of_two_free_atoms": 20.42}}, "where_the_energy_is_at_the_end_eV": {"the_motion_of_all_that_left": 2.71, "the_motion_of_all_that_stayed": 5.96, "potential_energy": 6.16, "taken_up_by_friction": 10.13, "lost_by_the_total's_error": 0.04}, "some_steps": {"columns": ["fs", "the projectile's depth, Å", "its kinetic energy, eV", "its nearest atom, Å", "the slab's kinetic energy, eV", "the potential energy, eV"], "rows": [[1.2, -3.56, 25.03, "O 3.60", 0.0, -0.03], [7.1, -2.91, 24.97, "O 3.04", 0.0, 0.02], [13.0, -2.27, 24.36, "O 2.54", 0.01, 0.62], [19.0, -1.63, 21.8, "O 2.16", 0.21, 2.98], [26.6, -0.93, 12.04, "Ti 1.72", 2.47, 10.47], [29.4, -0.75, 6.94, "Ti 1.63", 4.79, 13.29], [40.0, -0.54, 5.09, "Ti 2.19", 12.1, 7.77], [53.8, -0.6, 4.51, "O 2.24", 9.39, 11.03], [72.6, -0.85, 1.63, "O 2.23", 7.84, 15.27], [97.9, -1.45, 1.98, "O 2.39", 7.48, 14.29], [134.8, -2.71, 2.73, "O 3.18", 8.71, 10.75], [151.6, -3.3, 2.74, "O 3.55", 9.97, 8.56], [193.7, null, null, null, 8.53, 7.97], [319.1, null, null, null, 6.56, 5.7]]}}, "the_hardest_collision": {"about": "The step with the greatest force on the projectile, before anything had left. Its potential energy counts from the slab at rest and the projectile far away, and is a single point in each method on r²SCAN's structures. ", "fs": 29.4, "depth_Å": -0.75, "nearest_atom": "Ti", "distance_Å": 1.63, "r²SCAN_force_eV_per_Å": 38.8, "the_projectile's_kinetic_energy_eV": 6.94, "potential_energy_eV": {"r²SCAN": 13.29, "r²SCAN+rVV10": 13.08, "PBEsol": 12.48, "RPBE": 14.07}, "the_methods'_spread": "1.59 eV, which is 6% of the impact's energy"}, "starting_structure": {"about": "36 atoms at and beneath the first contact, relaxed in r²SCAN. All places are in Cartesian Å, with x and y from the aim, and z from the host's top. The line of flight crosses x = y = 0 at z = 2.43.", "cell": [[8.449, 8.449, 0.0], [-8.449, 8.449, 0.0], [0.0, 0.0, 22.5]], "atoms": ["O -1.13 3.10 0.44", "O 3.57 -1.23 0.41", "O -4.88 -1.23 0.41", "O -0.63 -1.60 0.40", "O 3.30 2.61 0.41", "O 1.03 -3.87 0.24", "O 1.03 4.58 0.24", "O 1.39 0.81 0.22", "O -3.16 1.00 0.23", "O -2.91 -3.56 0.21", "Ti -2.89 2.88 0.00", "Ti 1.53 2.78 0.00", "Ti 3.42 0.57 -0.01", "Ti -0.85 -3.44 0.00", "Ti -5.02 0.57 -0.01", "Ti 0.24 -0.44 -0.66", "Ti -4.00 -2.37 -0.70", "O -0.87 0.54 -1.75", "O 3.33 -3.36 -1.76", "O 1.25 -1.47 -1.77", "Ti 1.35 -3.49 -1.78", "Ti -2.83 0.66 -1.79", "O 1.40 2.93 -1.79", "O -2.96 -1.35 -1.79", "O -2.89 2.69 -1.79", "O -0.70 -3.47 -1.80", "O 3.54 0.62 -1.80", "Ti 3.43 0.69 -3.78", "Ti 1.36 2.77 -3.80", "N -2.87 0.70 -3.81", "Ti -0.74 0.70 -3.82", "N 1.35 0.70 -3.85", "Ti 1.34 -1.36 -3.85", "Ti -2.88 -1.46 -3.85", "N -0.76 2.81 -3.87", "N -0.78 -1.42 -3.90"]}, "run_times": ["r²SCAN relaxation in VASP (144 atoms): 3,745 s on 32 vCPUs (AMD EPYC).", "single points of a free atom or molecule in VASP, in several spin states (r²SCAN) (1 atoms): 32 s on 16 vCPUs (AMD EPYC).", "a leg of a r²SCAN trajectory in VASP, 3 runs (145 atoms): 8,153 to 12,291 s each on 32 vCPUs (AMD EPYC, Intel Xeon).", "single points in VASP (r²SCAN, r²SCAN+rVV10, PBEsol, RPBE), 2 runs (144 to 145 atoms): 1,203 to 1,860 s each on 32 vCPUs (AMD EPYC, Intel Xeon).", "single points of a free atom or molecule in VASP, in several spin states (r²SCAN, r²SCAN+rVV10, PBEsol, RPBE) (1 atoms): 54 s on 16 vCPUs (AMD EPYC).", "r²SCAN single point in VASP, with Bader's charges by critic2 (144 atoms): 1,277 s on 32 vCPUs (AMD EPYC)."]}